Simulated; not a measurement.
{"material": "amorphous Si₄₉Al₂₈Ta₁₃Sc₁₀ oxynitride with 6% N", "family": "silicate, aluminate and oxynitride glasses", "design": {"Al": 28, "Mg": 0, "Sr": 0, "La": 0, "Y": 0, "Sc": 10, "Ta": 13, "Ti": 0, "nitrogen": 6}, "nominal_atomic_percent": {"Si": 17.37, "Al": 9.93, "Ta": 4.61, "Sc": 3.55, "O": 60.67, "N": 3.87}, "method": "One small cell of this glass, which a learned potential quenched from the melt. r²SCAN in the DFT code relaxed the atoms without spin, in a cell whose volume the potential had set, and HSE06 was run on the result. A gap lies between a cell's highest filled and lowest empty levels at Γ, so tail and defect states count. The formation energy is from the elements' crystals and O₂ and N₂ molecules, with no correction. The quench is many orders of magnitude faster than any real melt's, and the glass has no hydrogen or pores, so a deposited film may be denser or lighter. This composition may crystallise, unmix or lose nitrogen when it is really melted.", "check_against_measurements": "None of these values has been checked against measurements.", "atoms_in_the_cell": {"Al": 8, "N": 3, "O": 50, "Sc": 3, "Si": 14, "Ta": 4}, "shows_crystalline_order": false, "formation_energy_ev_per_atom": -2.917, "r2scan_gap_ev": 3.925, "hse06_gap_ev": 4.986, "relaxation": {"converged": true, "steps": 5, "energy_change_ev": -0.129, "largest_force_left_ev_per_angstrom": 0.07}, "structure_from_the_learned_potential": {"cubic_cell_side_angstrom": 10.465, "positions_angstrom": {"Al": [[7.189, 0.806, 4.814], [0.839, 1.348, 0.642], [9.073, 5.601, 4.733], [5.695, 9.659, 0.113], [9.869, 2.494, 5.393], [2.527, 3.317, 4.668], [2.066, 4.632, 8.0], [2.927, 9.591, 1.142]], "N": [[8.753, 4.134, 6.001], [10.004, 1.4, 6.939], [0.378, 8.639, 3.598]], "O": [[4.457, 2.318, 2.359], [5.563, 0.963, 0.364], [3.83, 5.71, 1.059], [2.186, 2.956, 8.814], [0.714, 6.246, 2.19], [6.87, 8.873, 1.117], [1.419, 3.088, 0.982], [8.186, 7.681, 9.675], [0.003, 6.53, 5.178], [5.727, 0.706, 3.931], [8.109, 9.567, 4.209], [6.517, 3.406, 1.231], [5.116, 8.418, 4.934], [10.337, 1.223, 9.708], [8.774, 1.538, 4.296], [5.836, 4.387, 6.624], [7.694, 6.71, 4.578], [5.405, 5.39, 3.013], [6.925, 2.064, 6.162], [3.304, 1.795, 4.502], [10.419, 0.736, 2.036], [7.149, 7.671, 7.081], [9.29, 3.395, 8.647], [7.906, 1.274, 8.728], [3.03, 3.997, 6.256], [9.401, 8.147, 1.489], [8.341, 5.694, 8.129], [4.147, 8.755, 0.142], [0.733, 3.332, 4.49], [2.771, 4.547, 3.331], [2.355, 7.934, 5.435], [7.523, 6.271, 1.444], [3.679, 5.574, 7.954], [4.332, 6.153, 5.489], [3.475, 7.118, 3.243], [1.556, 8.548, 1.173], [0.116, 9.035, 6.255], [6.879, 10.125, 6.223], [5.896, 6.519, 9.161], [0.655, 0.606, 4.859], [4.074, 3.185, 0.016], [3.556, 10.284, 2.623], [2.159, 5.151, 9.788], [9.036, 4.736, 3.136], [1.977, 0.158, 7.306], [4.736, 1.446, 7.931], [0.471, 5.001, 7.447], [6.062, 9.634, 8.841], [6.878, 3.774, 4.204], [2.351, 0.546, 0.171]], "Sc": [[4.049, 6.644, 9.844], [0.651, 4.402, 2.634], [2.942, 1.072, 8.702]], "Si": [[7.051, 3.648, 5.795], [7.327, 6.892, 8.538], [7.97, 7.741, 0.827], [4.249, 1.065, 3.403], [0.614, 0.147, 6.475], [0.73, 7.964, 5.135], [4.326, 4.999, 6.583], [5.2, 2.411, 0.952], [0.447, 7.822, 2.06], [3.769, 7.485, 4.781], [3.836, 5.636, 2.646], [9.391, 4.617, 7.601], [9.458, 1.785, 8.506], [2.511, 3.664, 10.321]], "Ta": [[9.884, 10.358, 3.59], [6.962, 8.287, 5.319], [6.401, 0.658, 7.811], [7.081, 4.715, 2.494]]}}, "structure_relaxed_by_dft": {"cubic_cell_side_angstrom": 10.465, "positions_angstrom": {"Al": [[7.174, 0.811, 4.832], [0.857, 1.318, 0.615], [9.093, 5.586, 4.74], [5.716, 9.66, 0.161], [9.841, 2.511, 5.379], [2.519, 3.31, 4.666], [2.071, 4.613, 7.997], [2.941, 9.595, 1.149]], "N": [[8.747, 4.137, 6.006], [10.03, 1.432, 6.934], [0.374, 8.64, 3.602]], "O": [[4.434, 2.319, 2.371], [5.562, 0.964, 0.382], [3.827, 5.724, 1.066], [2.179, 2.941, 8.806], [0.725, 6.243, 2.171], [6.876, 8.849, 1.16], [1.407, 3.08, 0.971], [8.194, 7.686, 9.68], [0.019, 6.531, 5.189], [5.714, 0.715, 3.947], [8.076, 9.551, 4.205], [6.499, 3.426, 1.247], [5.133, 8.403, 4.903], [10.343, 1.224, 9.689], [8.77, 1.507, 4.31], [5.822, 4.397, 6.605], [7.708, 6.713, 4.595], [5.397, 5.402, 3.015], [6.921, 2.073, 6.174], [3.276, 1.78, 4.516], [10.441, 0.704, 2.024], [7.138, 7.688, 7.083], [9.288, 3.408, 8.659], [7.904, 1.295, 8.731], [3.026, 3.998, 6.253], [9.409, 8.141, 1.489], [8.334, 5.711, 8.117], [4.165, 8.747, 0.151], [0.725, 3.348, 4.484], [2.777, 4.544, 3.32], [2.365, 7.953, 5.44], [7.531, 6.242, 1.413], [3.661, 5.587, 7.943], [4.319, 6.147, 5.474], [3.463, 7.128, 3.239], [1.568, 8.545, 1.164], [0.114, 9.052, 6.244], [6.867, 10.113, 6.244], [5.894, 6.551, 9.162], [0.659, 0.608, 4.829], [4.055, 3.169, 0.023], [3.553, 10.285, 2.634], [2.154, 5.143, 9.786], [9.051, 4.729, 3.144], [1.991, 0.167, 7.267], [4.761, 1.424, 7.967], [0.477, 4.991, 7.443], [6.115, 9.619, 8.897], [6.866, 3.766, 4.19], [2.373, 0.536, 0.142]], "Sc": [[4.058, 6.646, 9.851], [0.648, 4.414, 2.616], [2.954, 1.063, 8.669]], "Si": [[7.034, 3.641, 5.787], [7.332, 6.911, 8.543], [7.978, 7.735, 0.832], [4.235, 1.07, 3.418], [0.618, 0.166, 6.457], [0.734, 7.972, 5.146], [4.312, 5.001, 6.577], [5.176, 2.41, 0.967], [0.456, 7.831, 2.048], [3.767, 7.488, 4.776], [3.828, 5.653, 2.644], [9.388, 4.62, 7.604], [9.451, 1.803, 8.506], [2.5, 3.651, 10.303]], "Ta": [[9.889, 10.357, 3.581], [6.973, 8.287, 5.315], [6.411, 0.618, 7.842], [7.061, 4.732, 2.495]]}}, "run_times": ["a learned potential's quench at 7 K/ps in LAMMPS, 4 melts to a run, 4 runs (400 to 401 atoms): 3,809 to 6,083 s each on 4 vCPUs (AMD EPYC).", "a learned potential's quench of 6 small cells in LAMMPS (82 atoms): 232 s on 4 vCPUs (AMD EPYC).", "r²SCAN relaxation, 6 runs (81 to 82 atoms): 24 to 128 s each on 16 vCPUs (AMD EPYC, Intel Xeon).", "r²SCAN single point, 6 runs (81 to 82 atoms): 7 to 21 s each on 16 vCPUs (AMD EPYC, Intel Xeon).", "HSE06 single point, 6 runs (81 to 82 atoms): 21 to 29 s each on 16 vCPUs (Intel Xeon)."]}